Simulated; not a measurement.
{"formula": "Cr(SH)S", "space_group": "Pnma", "property": "Bader charges", "method": {"name": "r²SCAN, with Bader's analysis of the density", "program": "our DFT code", "known_error": "In our tests on over 100 crystals, our DFT code's and VASP's mean charges of an element differed by 0.01 e in the median, and by about 0.3 e at most, in perchlorates, where our DFT code's match a calculation with all the electrons."}, "notes": ["Sites are numbered by element in the order of the structure's list, and are given only where an element's atoms differ by 0.05 e or more.", "A Bader charge is not an oxidation state: in a salt it's usually smaller, and in an alloy it also counts how the atoms share the space.", "Our own script averages the atoms' charges, and gives any maximum of the density on a bond between two like atoms of a non-metal or metalloid to those atoms.", "The remaining notes are on the crystal's structure and ground state.", "r²SCAN can choose the wrong magnetic order, or give one to a crystal that really has none."], "caution": "The crystal's structure or ground state is in some doubt; see the notes after the results.", "values": {"mean_charges_e": {"Cr": 1.4, "H": 0.11, "S": -0.75}, "charges_of_unlike_sites_e": {"S1": -0.63, "S2": -0.88}, "mean_basin_volumes_Å3": {"Cr": 9.9, "H": 4.5, "S": 23.1}}, "structure": {"cell": {"a": 11.987, "b": 3.542, "c": 5.71}, "sites": [["Cr", "4c", 0.1237, 0.25, 0.0021], ["H", "4c", 0.3736, 0.25, 0.9296], ["S", "4c", 0.2956, 0.25, 0.7547], ["S", "4c", 0.4559, 0.25, 0.282]], "relaxed_in": "r²SCAN", "starting_structure": "a guess, made by putting other elements into another crystal's structure, and relaxing or resizing it with learned potentials"}, "ground_state": {"method": "r²SCAN", "program": "our DFT code", "energy_above_hull_meV_per_atom": 0, "magnetic_order": "ferromagnetic"}, "notes_on_the_results": {"notes": ["The remaining notes are on the crystal's structure and ground state.", "The gap depends on the magnetic order: on the k-points of the final runs in r²SCAN, an order with opposed spins at +1.1 meV per Cr has a gap about 0.5 eV wider than the given order's.", "Without a U, the gap in r²SCAN of a compound with moments on an open d shell can be several times too narrow."]}, "run_times": {"this_property": ["Our DFT code, r²SCAN single point with Bader charges (16 atoms, 192 k-points, spin-polarised): 29 s on 16 vCPUs (Intel Xeon)."]}}